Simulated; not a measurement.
{"material": "Fm-3m HfB₁₂(110) on Pn-3m Cu₂O(110)", "family": "metals on semiconductors and insulators", "design": {"substrate": "Cu2O", "film": "HfB12", "fit": 1}, "method": "One abrupt interface between two stoichiometric slabs in vacuum, at 0 K, with the film strained to the substrate. Indices are on the axes of each space group's standard setting. Each crystal was relaxed beforehand in r²SCAN+rVV10 in VASP. The learned potential PET-MAD ranked its faces and endings, and with D3 chose the arrangement, and but for magnetic metals and some other magnets set the film's thinning and inner displacements and each slab's far face, which DFT holds as they are. r²SCAN+rVV10 in our DFT code (PAW, 480 eV, dipole correction) relaxed up to 6 Å on each side of the interface, and the same atoms of each slab alone, for up to three pairs of endings. The values are those of the pair with the highest work of separation less the cost of its two cuts, which is the potential's less what the bare slabs gain in DFT. Band edges are those of the unstrained bulk crystals in HSE06, plus any spin–orbit shift from r²SCAN in VASP, lined up by the atoms' potentials in each slab's middle, and followed to the interface along any field there.", "check_against_measurements": {"summary": "The barriers were compared with published measurements on 249 pairs, whatever face was measured and with a pair's two barriers related by its measured gap, and were 0.45 eV off for electrons and 0.53 for holes (root mean square), with the largest misses on wide gaps. Their differences between two substrates under one metal beat predicting none, though for electrons only narrowly without the gaps of over 5 eV, but those between two metals on one substrate didn't: they were 0.44 eV off against 0.38, though 70% of those measured at 0.2 eV or more had the right sign. The works were compared with those of 62 pairs, mostly from liquid drops on ceramics or glass and then raised by 28% (the median by which the solid metals' calculated surface energies exceed their liquids' measured surface tensions), and were 0.76 J/m² too high on average, most of all on nitrides, SiC and diamond, and their differences were worse than predicting none (1.04 against 0.54 J/m²). The dipole is unchecked. Where two metals' barriers were calculated to differ by 0.65 eV or more, the measured difference was typically a third of that, so a ranking of metals is the calculation's, and may not hold in real contacts. The 25 electron barriers that were calculated at 0.6 eV or less, with 1.5 eV or more for holes, were 0.5 eV too low on average. About a fifth of the library was added after this comparison: most of its magnets, ordered alloys and semimetals, every crystal of over 24 atoms, and those with Pr, Nd or a noble gas. Eleven electron barriers with those metals, seven of them Cr's, were then 0.77 eV off, or 0.43 without Cr on BN, which was 2.2 eV too low. Three more were stopped unfinished.", "properties": {"electron barrier": {"bar": "missed, with an error in a change of substrate of 0.63 eV, against a bar of 0.40 and 1.31 for predicting no change", "least_change_taken_as_resolved": "0.65 eV"}, "hole barrier": {"bar": "missed, with an error in a change of substrate of 0.80 eV, against a bar of 0.40 and 1.71 for predicting no change", "least_change_taken_as_resolved": "0.8 eV"}}, "failed": {"a barrier's change between two metals on one substrate": "an error of 0.44 eV, against a bar of 0.40 and 0.38 for predicting no change", "work of separation": "an error in a change of 1.04 J/m², against a bar of 0.45 and 0.54 for predicting no change"}}, "known_limit": "Against measurements of liquid metals on crystals with a gap, this method's works of separation did worse than predicting no change. They are those of ideal, clean faces, and can be many times the measured ones, above all on diamond, SiC and nitrides.", "warnings": ["Nothing tests how far the two crystals would react in time, or whether this interface could be grown. Other faces, endings or oxygen contents can give very different values."], "caution": "Some of these results are doubtful; see the notes after them.", "substrate": {"formula": "Cu2O", "space_group": "Pn-3m", "lattice_lengths_A": [4.24, 4.24, 4.24], "face": "(110)", "cells_in_the_ending": 1, "outer_planes_before_relaxing": "Cu, Cu₂O₂ at 1.5 Å, Cu₂ at 3.0 Å (the cut goes through a plane of Cu₂, and leaves it partly filled, with Cu)", "on_the_relaxed_bare_face": "each element's outermost atom lies at a depth of 0.0 Å for Cu and 0.7 Å for O", "hse06_gap_eV": 1.95, "r2scan_rvv10_gap_without_spin_orbit_coupling_eV": 0.79, "spin_orbit_coupling_included": true, "bare_ionisation_energy_eV": 5.16, "bare_electron_affinity_eV": 3.21}, "film": {"formula": "HfB12", "space_group": "Fm-3m", "lattice_lengths_A": [7.364, 7.364, 7.364], "face": "(110)", "cells_in_the_ending": 1, "outer_planes_before_relaxing": "HfB₂, B₅ at 0.9 Å, B₅ at 1.7 Å, HfB₂ at 2.6 Å", "on_the_relaxed_bare_face": "each element's outermost atom lies at a depth of 0.0 Å for B and 0.1 Å for Hf", "note": "The lattice lengths are the unstrained crystal's, and the bare levels the strained film's.", "bare_work_function_eV": 4.42}, "fit": "2 cells of HfB₁₂(110) on 3 of Cu₂O(110), with [001] along [1-11], in 76.3 Å² and 248 atoms; the film is strained by −0.3% and −0.3% in the plane and +0.2% along its normal", "values": {"electron_barrier_eV": 1.14, "hole_barrier_eV": 0.82, "work_of_separation_J_per_m2": 2.86, "shortest_distance_across_A": 2.01, "interface_dipole_eV": 0.08}, "standard_errors": {}, "definitions": {"electron_barrier_eV": "The substrate's conduction edge less the Fermi level.", "hole_barrier_eV": "The Fermi level less the substrate's valence edge.", "work_of_separation_J_per_m2": "The energy to part the interface into two relaxed slabs, with the film still strained.", "shortest_distance_across_A": "The shortest distance between an atom of the substrate and one of the film.", "interface_dipole_eV": "How far joining raises the film's levels against the substrate's, from where a common vacuum level puts them."}, "search": ["the learned potential PET-MAD, with D3's dispersion, relaxed 30 placings of 3 pairs of endings, and has a work of separation of 3.21 J/m² for this one", "Cu₂O ends, before relaxing and in one cell of its face, in Cu, Cu₂O₂ at 1.5 Å, Cu₂ at 3.0 Å (the cut goes through a plane of Cu₂, and leaves it partly filled, with Cu)", "HfB₁₂ ends, before relaxing and in one cell of its face, in HfB₂, B₅ at 0.9 Å, B₅ at 1.7 Å, HfB₂ at 2.6 Å"], "other_endings": ["in the same DFT with HfB₁₂ ending in B₅, B₅ at 0.9 Å, HfB₂ at 1.8 Å, B₅ at 2.6 Å, which ranks 0.20 J/m² behind: electron barrier 0.89 eV, hole barrier 1.06 eV, dipole +1.08 eV and work of separation 2.60 J/m², with a bare work function of 5.18 eV for HfB₁₂ and B–O nearest across (its joined cell's furthest atom, of Cu, moved 1.18 Å; less sure, for a rearranged bare slab and the start of a reaction or of mixing)", "in the same DFT with HfB₁₂ ending in B₅, HfB₂ at 0.9 Å, B₅ at 1.8 Å, B₅ at 2.6 Å, which ranks 0.49 J/m² behind: electron barrier 0.91 eV, hole barrier 1.05 eV, dipole +0.80 eV and work of separation 2.49 J/m², with a bare work function of 4.91 eV for HfB₁₂ and B–O nearest across (its joined cell's furthest atom, of B, moved 1.58 Å; less sure, for a rearranged joined cell and a rearranged bare slab)"], "bonding": "shortest distance across 2.01 Å (B–Cu, the film's atom first); contacts within 1.17 times their covalent radii and 0.7 Å of both atoms' shortest: B–Cu 22.3 per nm² at 2.01–2.51 Å, Hf–O 2.6 per nm² at 2.04–2.07 Å", "structure": {"cell_A": [[4.24, 5.996, 0.0], [-8.48, 5.996, 0.0], [0.0, 0.0, 46.08]], "symbols": "Cu Cu Cu O O Cu Cu Cu Cu O O Cu Cu Cu Cu O O Cu Cu Cu Cu O O Cu Cu Cu Cu O O Cu Cu Cu Cu O O Cu Cu Cu Cu O O Cu Cu Cu Cu O O Cu Cu Cu Cu O O Cu Cu Cu Cu O O Cu Cu Cu Cu O O Cu Cu Cu Cu O O Cu Cu Cu Cu O O Cu Cu Cu Cu O O Cu Cu Cu Cu O O Cu Cu Cu Cu O O Cu Cu Cu Cu O O Cu Cu Cu Cu O O Cu Cu Cu Cu O O Cu Cu Cu Cu O O Cu Cu Cu Cu O O Cu Cu Cu Cu O O Cu Cu Cu Cu O O Cu Cu Cu Cu O O Cu B B B B B B B B B B Hf B B B B B B B B B B B B Hf B B B B B B B B B B B B Hf B B B B B B B B B B B B Hf B B B B B B B B B B B B Hf B B B B B B B B B B B B Hf B B B B B B B B B B B B Hf B B B B B B B B B B B B Hf B B", "substrate_atoms": 144, "positions_from_the_learned_potential_A": [[-2.42, 9.0, 6.6], [-5.12, 4.6, 7.41], [-0.88, 7.41, 7.41], [-4.19, 9.0, 7.25], [-1.99, 6.0, 7.28], [-3.1, 6.0, 8.73], [-3.32, 8.99, 8.92], [-1.0, 7.51, 10.27], [-5.24, 4.49, 10.27], [-4.19, 6.0, 10.23], [-2.09, 9.0, 10.3], [-3.18, 8.99, 11.75], [-3.18, 6.0, 11.75], [-5.3, 4.5, 13.25], [-1.06, 7.49, 13.25], [-4.24, 8.99, 13.25], [-2.12, 6.0, 13.25], [-3.18, 6.0, 14.75], [-3.18, 8.99, 14.75], [-1.06, 7.49, 16.25], [-5.3, 4.5, 16.25], [-4.24, 6.0, 16.25], [-2.12, 8.99, 16.25], [-3.18, 8.99, 17.75], [-3.18, 6.0, 17.75], [-5.3, 4.5, 19.25], [-1.06, 7.49, 19.25], [-4.24, 8.99, 19.25], [-2.12, 6.0, 19.25], [-3.18, 6.0, 20.74], [-3.18, 8.99, 20.74], [-1.06, 7.49, 22.24], [-5.3, 4.5, 22.24], [-4.24, 6.0, 22.24], [-2.12, 8.99, 22.24], [-3.18, 8.99, 23.74], [-3.18, 6.0, 23.74], [-5.38, 4.49, 25.22], [-1.05, 7.51, 25.18], [-4.29, 8.97, 25.18], [-2.05, 5.99, 25.19], [-3.38, 5.87, 26.45], [-3.31, 8.97, 26.74], [-1.28, 7.49, 28.92], [-5.71, 4.55, 29.0], [-4.51, 5.56, 27.8], [-2.56, 8.89, 28.39], [-7.84, 6.11, 29.13], [1.82, 3.0, 6.6], [-5.12, 10.59, 7.41], [-5.12, 7.41, 7.41], [0.05, 3.0, 7.25], [-6.23, 6.0, 7.28], [-7.34, 6.0, 8.73], [0.92, 3.0, 8.92], [-5.24, 7.51, 10.27], [-5.24, 10.48, 10.27], [-8.43, 6.0, 10.23], [-6.33, 9.0, 10.3], [1.06, 3.0, 11.75], [-7.42, 6.0, 11.75], [3.18, 4.5, 13.25], [-5.3, 7.49, 13.25], [-0.0, 3.0, 13.25], [-6.36, 6.0, 13.25], [-7.42, 6.0, 14.75], [1.06, 3.0, 14.75], [-5.3, 7.49, 16.25], [3.18, 4.5, 16.25], [0.0, 0.0, 16.25], [2.12, 3.0, 16.25], [1.06, 3.0, 17.75], [-7.42, 6.0, 17.75], [3.18, 4.5, 19.25], [-5.3, 7.49, 19.25], [-0.0, 3.0, 19.25], [-6.36, 6.0, 19.25], [-7.42, 6.0, 20.74], [1.06, 3.0, 20.74], [-5.3, 7.49, 22.24], [3.18, 4.5, 22.24], [0.0, 0.0, 22.24], [2.12, 3.0, 22.24], [1.06, 3.0, 23.74], [-7.42, 6.0, 23.74], [3.13, 4.5, 25.19], [-5.32, 7.43, 25.18], [0.09, 3.0, 25.29], [-6.44, 5.98, 25.29], [-7.81, 6.08, 26.54], [1.36, 2.84, 26.65], [-4.91, 7.08, 28.96], [3.12, 4.44, 27.99], [3.57, 6.23, 27.79], [-5.88, 8.65, 28.0], [1.31, 3.23, 29.36], [-2.42, 3.0, 6.6], [-0.88, 4.6, 7.41], [-0.88, 1.41, 7.41], [-4.19, 3.0, 7.25], [2.24, 6.0, 7.28], [1.14, 6.0, 8.73], [-3.32, 3.0, 8.92], [-1.0, 1.52, 10.27], [-1.0, 4.49, 10.27], [0.05, 6.0, 10.23], [-2.09, 3.0, 10.3], [-3.18, 3.0, 11.75], [1.06, 6.0, 11.75], [-1.06, 4.5, 13.25], [-1.06, 1.5, 13.25], [-4.24, 3.0, 13.25], [2.12, 6.0, 13.25], [1.06, 6.0, 14.75], [-3.18, 3.0, 14.75], [-1.06, 1.5, 16.25], [-1.06, 4.5, 16.25], [-0.0, 6.0, 16.25], [-2.12, 3.0, 16.25], [-3.18, 3.0, 17.75], [1.06, 6.0, 17.75], [-1.06, 4.5, 19.25], [-1.06, 1.5, 19.25], [-4.24, 3.0, 19.25], [2.12, 6.0, 19.25], [1.06, 6.0, 20.74], [-3.18, 3.0, 20.74], [-1.06, 1.5, 22.24], [-1.06, 4.5, 22.24], [-0.0, 6.0, 22.24], [-2.12, 3.0, 22.24], [-3.18, 3.0, 23.74], [1.06, 6.0, 23.74], [-0.93, 4.53, 25.24], [-1.06, 1.55, 25.16], [-0.04, 9.01, 25.21], [2.1, 6.04, 25.23], [1.06, 6.2, 26.76], [-2.91, 3.02, 26.43], [-1.51, 1.7, 29.02], [-0.57, 4.61, 28.06], [0.21, 6.31, 28.4], [-1.76, 3.2, 27.81], [-3.08, 4.42, 28.69], [2.46, 4.81, 39.48], [-1.12, 1.82, 39.48], [-5.27, 7.64, 39.45], [-0.16, 3.18, 39.48], [-7.03, 5.17, 39.45], [3.0, 6.23, 38.8], [-5.44, 9.23, 39.09], [1.3, 3.82, 38.8], [-4.34, 10.78, 39.08], [-5.98, 6.28, 38.74], [0.7, 1.56, 37.67], [1.48, 5.5, 38.12], [-4.14, 9.48, 37.94], [-5.75, 6.12, 37.04], [-5.65, 9.03, 37.11], [2.84, 6.09, 37.04], [-4.22, 11.05, 37.12], [1.38, 4.02, 37.04], [-5.65, 7.63, 36.19], [-1.44, 1.55, 36.2], [-7.14, 5.52, 36.19], [-0.0, 3.57, 36.2], [2.81, 4.56, 36.19], [-3.55, 9.06, 35.31], [-7.11, 7.08, 35.32], [0.01, 2.05, 35.32], [2.87, 4.52, 34.5], [-1.44, 1.56, 34.42], [-5.7, 7.6, 34.4], [-0.02, 3.57, 34.43], [-7.13, 5.58, 34.4], [2.82, 6.07, 33.65], [-5.72, 9.02, 33.5], [1.39, 4.06, 33.68], [-4.23, 11.11, 33.51], [-5.72, 6.1, 33.49], [0.58, 1.63, 32.92], [1.44, 5.52, 32.76], [-4.16, 9.5, 32.84], [-5.84, 6.19, 31.79], [-5.38, 9.18, 31.68], [2.93, 6.03, 31.91], [-4.28, 10.76, 31.67], [1.45, 3.92, 31.96], [-5.37, 7.66, 30.87], [-1.37, 1.45, 31.02], [-7.04, 5.28, 30.82], [0.11, 3.58, 30.98], [2.65, 4.64, 30.89], [-3.3, 8.94, 30.29], [-6.93, 7.03, 30.65], [0.16, 1.91, 30.43], [-1.78, 7.81, 39.48], [-5.36, 4.82, 39.48], [-1.03, 4.64, 39.45], [-4.4, 6.18, 39.48], [-2.79, 2.17, 39.45], [-1.24, 9.23, 38.8], [-1.2, 6.23, 39.09], [-2.94, 6.82, 38.8], [-0.1, 7.78, 39.08], [-1.74, 3.28, 38.74], [-3.54, 4.55, 37.67], [-2.76, 8.5, 38.12], [0.1, 6.48, 37.94], [-1.51, 3.12, 37.04], [-1.41, 6.03, 37.11], [-1.4, 9.09, 37.04], [0.01, 8.05, 37.12], [-2.86, 7.02, 37.04], [-1.41, 4.63, 36.19], [-5.67, 4.55, 36.2], [-2.9, 2.52, 36.19], [-4.24, 6.57, 36.2], [-1.43, 7.56, 36.19], [0.69, 6.06, 35.31], [-2.87, 4.08, 35.32], [-4.23, 5.04, 35.32], [-1.4, 7.54, 34.51], [-5.68, 4.56, 34.42], [-1.45, 4.6, 34.41], [-4.26, 6.57, 34.42], [-2.88, 2.58, 34.4], [-1.42, 9.08, 33.66], [-1.43, 6.02, 33.56], [-2.86, 7.03, 33.64], [0.02, 8.09, 33.54], [-1.46, 3.1, 33.48], [-3.62, 4.62, 32.9], [-2.8, 8.53, 32.76], [0.08, 6.5, 32.82], [-1.53, 3.13, 31.74], [-1.24, 6.11, 31.76], [-1.3, 9.05, 31.92], [0.01, 7.85, 31.73], [-2.8, 6.96, 31.89], [-1.19, 4.64, 30.88], [-5.57, 4.49, 31.06], [-2.79, 2.29, 30.83], [-4.16, 6.53, 30.97], [-1.49, 7.6, 30.95], [0.78, 5.97, 30.36], [-2.71, 3.97, 30.62], [-4.06, 4.92, 30.42]], "relaxed_positions_A": [[-2.42, 9.0, 6.6], [-5.12, 4.6, 7.41], [-0.88, 7.41, 7.41], [-4.19, 9.0, 7.25], [-1.99, 6.0, 7.28], [-3.1, 6.0, 8.73], [-3.32, 8.99, 8.92], [-1.0, 7.51, 10.27], [-5.24, 4.49, 10.27], [-4.19, 6.0, 10.23], [-2.09, 9.0, 10.3], [-3.18, 8.99, 11.75], [-3.18, 6.0, 11.75], [-5.3, 4.5, 13.25], [-1.06, 7.49, 13.25], [-4.24, 8.99, 13.25], [-2.12, 6.0, 13.25], [-3.18, 6.0, 14.75], [-3.18, 8.99, 14.75], [-1.06, 7.49, 16.25], [-5.3, 4.5, 16.25], [-4.24, 6.0, 16.25], [-2.12, 8.99, 16.25], [-3.18, 8.99, 17.75], [-3.18, 6.0, 17.75], [-5.3, 4.5, 19.25], [-1.06, 7.49, 19.25], [-4.24, 8.99, 19.25], [-2.12, 6.0, 19.25], [-3.18, 6.0, 20.74], [-3.18, 8.99, 20.74], [-1.06, 7.49, 22.24], [-5.3, 4.5, 22.24], [-4.24, 6.0, 22.24], [-2.12, 8.99, 22.24], [-3.18, 8.99, 23.74], [-3.18, 6.0, 23.74], [-5.37, 4.49, 25.23], [-1.05, 7.52, 25.2], [-4.29, 8.96, 25.18], [-2.06, 6.01, 25.19], [-3.35, 5.91, 26.49], [-3.34, 8.94, 26.75], [-1.26, 7.51, 28.92], [-5.64, 4.51, 29.0], [-4.48, 5.58, 27.84], [-2.59, 8.91, 28.4], [-7.8, 6.09, 29.12], [1.82, 3.0, 6.6], [-5.12, 10.59, 7.41], [-5.12, 7.41, 7.41], [0.05, 3.0, 7.25], [-6.23, 6.0, 7.28], [-7.34, 6.0, 8.73], [0.92, 3.0, 8.92], [-5.24, 7.51, 10.27], [-5.24, 10.48, 10.27], [-8.43, 6.0, 10.23], [-6.33, 9.0, 10.3], [1.06, 3.0, 11.75], [-7.42, 6.0, 11.75], [3.18, 4.5, 13.25], [-5.3, 7.49, 13.25], [0.0, 3.0, 13.25], [-6.36, 6.0, 13.25], [-7.42, 6.0, 14.75], [1.06, 3.0, 14.75], [-5.3, 7.49, 16.25], [3.18, 4.5, 16.25], [0.0, 0.0, 16.25], [2.12, 3.0, 16.25], [1.06, 3.0, 17.75], [-7.42, 6.0, 17.75], [3.18, 4.5, 19.25], [-5.3, 7.49, 19.25], [0.0, 3.0, 19.25], [-6.36, 6.0, 19.25], [-7.42, 6.0, 20.74], [1.06, 3.0, 20.74], [-5.3, 7.49, 22.24], [3.18, 4.5, 22.24], [0.0, 0.0, 22.24], [2.12, 3.0, 22.24], [1.06, 3.0, 23.74], [-7.42, 6.0, 23.74], [3.14, 4.49, 25.19], [-5.32, 7.43, 25.18], [0.08, 3.01, 25.28], [-6.44, 5.97, 25.29], [-7.79, 6.08, 26.53], [1.33, 2.84, 26.64], [-5.03, 7.08, 29.0], [3.12, 4.44, 27.95], [3.6, 6.23, 27.79], [-5.91, 8.65, 27.98], [1.28, 3.21, 29.33], [-2.42, 3.0, 6.6], [-0.88, 4.6, 7.41], [-0.88, 1.41, 7.41], [-4.19, 3.0, 7.25], [2.24, 6.0, 7.28], [1.14, 6.0, 8.73], [-3.32, 3.0, 8.92], [-1.0, 1.52, 10.27], [-1.0, 4.49, 10.27], [0.05, 6.0, 10.23], [-2.09, 3.0, 10.3], [-3.18, 3.0, 11.75], [1.06, 6.0, 11.75], [-1.06, 4.5, 13.25], [-1.06, 1.5, 13.25], [-4.24, 3.0, 13.25], [2.12, 6.0, 13.25], [1.06, 6.0, 14.75], [-3.18, 3.0, 14.75], [-1.06, 1.5, 16.25], [-1.06, 4.5, 16.25], [0.0, 6.0, 16.25], [-2.12, 3.0, 16.25], [-3.18, 3.0, 17.75], [1.06, 6.0, 17.75], [-1.06, 4.5, 19.25], [-1.06, 1.5, 19.25], [-4.24, 3.0, 19.25], [2.12, 6.0, 19.25], [1.06, 6.0, 20.74], [-3.18, 3.0, 20.74], [-1.06, 1.5, 22.24], [-1.06, 4.5, 22.24], [0.0, 6.0, 22.24], [-2.12, 3.0, 22.24], [-3.18, 3.0, 23.74], [1.06, 6.0, 23.74], [-0.94, 4.54, 25.23], [-1.06, 1.55, 25.15], [-0.02, 9.02, 25.23], [2.11, 6.03, 25.22], [1.11, 6.23, 26.77], [-2.91, 3.03, 26.46], [-1.44, 1.75, 29.02], [-0.57, 4.68, 28.0], [0.26, 6.33, 28.41], [-1.72, 3.24, 27.81], [-3.04, 4.5, 28.76], [2.46, 4.8, 39.52], [-1.12, 1.82, 39.53], [-5.27, 7.63, 39.49], [-0.16, 3.17, 39.52], [-7.03, 5.16, 39.49], [3.0, 6.22, 38.84], [-5.44, 9.22, 39.13], [1.3, 3.81, 38.84], [-4.34, 10.77, 39.12], [-5.98, 6.27, 38.78], [0.7, 1.55, 37.72], [1.48, 5.49, 38.16], [-4.14, 9.47, 37.99], [-5.75, 6.11, 37.08], [-5.65, 9.02, 37.16], [2.84, 6.08, 37.09], [-4.22, 11.04, 37.16], [1.38, 4.01, 37.09], [-5.65, 7.62, 36.23], [-1.44, 1.54, 36.25], [-7.14, 5.51, 36.23], [-0.0, 3.56, 36.25], [2.81, 4.55, 36.23], [-3.55, 9.05, 35.36], [-7.11, 7.07, 35.36], [0.01, 2.04, 35.36], [2.85, 4.53, 34.55], [-1.43, 1.56, 34.46], [-5.7, 7.6, 34.45], [-0.02, 3.56, 34.47], [-7.14, 5.56, 34.45], [2.83, 6.08, 33.69], [-5.7, 9.02, 33.58], [1.38, 4.03, 33.72], [-4.23, 11.09, 33.57], [-5.72, 6.09, 33.54], [0.59, 1.62, 32.98], [1.43, 5.52, 32.83], [-4.16, 9.49, 32.87], [-5.83, 6.17, 31.83], [-5.41, 9.17, 31.74], [2.91, 6.01, 31.93], [-4.29, 10.77, 31.72], [1.44, 3.94, 32.0], [-5.39, 7.65, 30.94], [-1.38, 1.45, 31.05], [-7.05, 5.29, 30.88], [0.1, 3.55, 31.04], [2.66, 4.61, 30.9], [-3.28, 8.91, 30.32], [-6.95, 6.99, 30.7], [0.17, 1.89, 30.47], [-1.78, 7.8, 39.52], [-5.36, 4.81, 39.53], [-1.03, 4.63, 39.49], [-4.4, 6.17, 39.52], [-2.79, 2.16, 39.49], [-1.24, 9.22, 38.84], [-1.2, 6.23, 39.13], [-2.94, 6.81, 38.84], [-0.1, 7.78, 39.12], [-1.74, 3.27, 38.78], [-3.54, 4.55, 37.72], [-2.76, 8.49, 38.16], [0.1, 6.47, 37.99], [-1.51, 3.11, 37.08], [-1.41, 6.02, 37.16], [-1.4, 9.08, 37.09], [0.01, 8.05, 37.16], [-2.86, 7.01, 37.09], [-1.41, 4.62, 36.23], [-5.68, 4.54, 36.25], [-2.9, 2.52, 36.23], [-4.24, 6.56, 36.25], [-1.43, 7.55, 36.23], [0.69, 6.05, 35.36], [-2.87, 4.07, 35.36], [-4.23, 5.03, 35.36], [-1.4, 7.53, 34.55], [-5.68, 4.56, 34.47], [-1.46, 4.59, 34.45], [-4.27, 6.56, 34.46], [-2.88, 2.57, 34.45], [-1.41, 9.07, 33.71], [-1.43, 6.01, 33.62], [-2.87, 7.01, 33.68], [0.02, 8.08, 33.6], [-1.46, 3.08, 33.52], [-3.62, 4.61, 32.97], [-2.81, 8.53, 32.83], [0.08, 6.48, 32.86], [-1.54, 3.13, 31.8], [-1.25, 6.11, 31.81], [-1.32, 9.03, 31.95], [0.0, 7.85, 31.79], [-2.8, 6.97, 31.91], [-1.2, 4.61, 30.94], [-5.6, 4.48, 31.09], [-2.79, 2.29, 30.89], [-4.18, 6.53, 31.01], [-1.48, 7.58, 30.95], [0.77, 5.97, 30.39], [-2.73, 3.96, 30.7], [-4.06, 4.9, 30.49]], "largest_force_eV_per_A": 0.076}, "notes_on_the_results": {"warnings": ["Cu₂O's bare levels, and so the dipole, are those of its partly filled plane, and may be far from a real surface's. So may the line-up, where the crystals hardly bond.", "The joined cell has rearranged, moving an atom of Cu in Cu₂O by 2.8 Å, and another search could end elsewhere.", "Alone, the slab of Cu₂O has rearranged, moving an atom of Cu by 2.9 Å. Its bare levels are that slab's, and the work is measured against it."]}, "run_times": ["structure search with the learned potential PET-MAD and D3 (248 atoms): 1,117 s on 16 vCPUs (AMD EPYC).", "r²SCAN+rVV10 potentials and edges of a bulk crystal in our DFT code (6 atoms): 6 s on 16 vCPUs (AMD EPYC).", "HSE06 band edges of a bulk crystal in our DFT code (6 atoms): 9 s on 16 vCPUs (AMD EPYC).", "r²SCAN+rVV10 relaxation of a slab in our DFT code, 7 runs (104 to 248 atoms): 84 to 2,138 s each on 16 vCPUs (AMD EPYC, Intel Xeon).", "r²SCAN+rVV10 single point of a slab in our DFT code, 3 runs (248 atoms): 306 to 726 s each on 60 vCPUs (AMD EPYC, Intel Xeon).", "r²SCAN+rVV10 single point of a slab in our DFT code, 4 runs (104 to 144 atoms): 37 to 403 s each on 16 vCPUs (AMD EPYC, Intel Xeon)."]}